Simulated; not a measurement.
{"series": "Solutes and the host's own atoms diffusing along the Σ5 (310)[001] symmetric tilt boundary of Al (fcc)", "what_changes": "the moving element", "about": "These values are gathered from the members' own records, and the series may have further members that aren't given here. A pair of members is compared in the methods that have both. The methods disagree on it if two put it in opposite orders, each by more than any stated margin, and it's otherwise too close to tell if one is within that margin. Signs are counted likewise. A percentage is null where the mean size is within the margin. Agreement between methods doesn't show that they're right.", "quantities": [{"quantity": "activation energy in the easiest direction, in eV", "methods_and_checks": ["r²SCAN forms and saddles in the DFT code, from a learned potential's search, with the other methods as single points on those structures, scaled to their own lattices. They're at 0 K, with one defect in a small periodic cell. Each activation energy counts from the lowest state in its own cell, so a boundary that binds the mover can have a higher one than the crystal and still carry more. H, B, C, N and O were made to travel only as interstitials. This sort missed its lab check, of activation energies in metals. Differences between guests in one metal were off by 0.41 eV, or 148% of their measured size. Differences between metals' self-diffusion were off by 0.50 eV, or 54% of their measured size. Most guests' measurements are of the triple product, which includes segregation, and were compared with the route's top over the guest in the perfect crystal. The median of three of our higher-energy boundaries stood for a polycrystal. Each was taken in its easiest direction, though a real polycrystal needs the harder ones too."], "members": [{"member": "H", "r²SCAN": 0.28, "PBEsol": 0.17, "RPBE": 0.22}, {"member": "B", "r²SCAN": 0.7, "PBEsol": 0.61, "RPBE": 0.56}, {"member": "N", "r²SCAN": 0.76, "PBEsol": 0.67, "RPBE": 0.72}, {"member": "O", "r²SCAN": 0.72, "PBEsol": 0.63, "RPBE": 0.58}, {"member": "F", "r²SCAN": 0.49, "PBEsol": 0.4, "RPBE": 0.4}, {"member": "Mg", "r²SCAN": 1.43, "PBEsol": 1.25, "RPBE": 1.22}, {"member": "Al's own atoms", "r²SCAN": 0.69, "PBEsol": 0.55, "RPBE": 0.52}, {"member": "Si", "r²SCAN": 0.6, "PBEsol": 0.44, "RPBE": 0.42}, {"member": "P", "r²SCAN": 0.51, "PBEsol": 0.34, "RPBE": 0.33}, {"member": "S", "r²SCAN": 0.8, "PBEsol": 0.62, "RPBE": 0.67}, {"member": "Ti", "r²SCAN": 1.53, "PBEsol": 1.36, "RPBE": 1.3}, {"member": "Ni", "r²SCAN": 1.01, "PBEsol": 0.92, "RPBE": 0.81}, {"member": "Cu", "r²SCAN": 0.73, "PBEsol": 0.64, "RPBE": 0.54}, {"member": "Zn", "r²SCAN": 0.66, "PBEsol": 0.5, "RPBE": 0.5}, {"member": "Ga", "r²SCAN": 0.74, "PBEsol": 0.55, "RPBE": 0.56}, {"member": "Zr", "r²SCAN": 1.85, "PBEsol": 1.51, "RPBE": 1.44}], "agreement": {"margin": 0.05, "all methods": {"on_each_member's_sign": {"agree": 16, "disagree": 0}, "on_each_pair's_order": {"agree": 97, "disagree": 0, "too_close_to_tell": 23}}, "PBEsol against r²SCAN": {"on_each_member's_sign": {"agree": 16, "disagree": 0}, "on_each_pair's_order": {"agree": 98, "disagree": 0, "too_close_to_tell": 22}, "mean_difference": -0.146, "mean_absolute_difference_as_percent_of_the_mean_size": 17.3, "mean_absolute_difference_in_changes_between_members_as_percent_of_their_mean_size": 15.2}, "RPBE against r²SCAN": {"on_each_member's_sign": {"agree": 16, "disagree": 0}, "on_each_pair's_order": {"agree": 101, "disagree": 0, "too_close_to_tell": 19}, "mean_difference": -0.169, "mean_absolute_difference_as_percent_of_the_mean_size": 20.1, "mean_absolute_difference_in_changes_between_members_as_percent_of_their_mean_size": 19.7}}}, {"quantity": "segregation energy of the lowest state, in eV (negative where it's bound)", "methods_and_checks": [{"for": ["H", "B", "N", "O", "F", "Mg", "Si", "P", "S", "Ni", "Cu", "Zn", "Ga"], "about": "r²SCAN forms and saddles in the DFT code, from a learned potential's search, with the other methods as single points on those structures, scaled to their own lattices. They're at 0 K, with one defect in a small periodic cell. Each activation energy counts from the lowest state in its own cell, so a boundary that binds the mover can have a higher one than the crystal and still carry more. H, B, C, N and O were made to travel only as interstitials. This sort missed its lab check, of activation energies in metals. Differences between guests in one metal were off by 0.41 eV, or 148% of their measured size. Differences between metals' self-diffusion were off by 0.50 eV, or 54% of their measured size. Most guests' measurements are of the triple product, which includes segregation, and were compared with the route's top over the guest in the perfect crystal. The median of three of our higher-energy boundaries stood for a polycrystal. Each was taken in its easiest direction, though a real polycrystal needs the harder ones too."}, {"for": ["Ti", "Zr"], "about": "r²SCAN forms and saddles in the DFT code, from a learned potential's search, with the other methods as single points on those structures, scaled to their own lattices. They're at 0 K, with one defect in a small periodic cell. Each activation energy counts from the lowest state in its own cell, so a boundary that binds the mover can have a higher one than the crystal and still carry more. H, B, C, N and O were made to travel only as interstitials. This sort missed its lab check, of activation energies in metals. Differences between guests in one metal were off by 0.41 eV, or 148% of their measured size. Differences between metals' self-diffusion were off by 0.50 eV, or 54% of their measured size. Most guests' measurements are of the triple product, which includes segregation, and were compared with the route's top over the guest in the perfect crystal. The median of three of our higher-energy boundaries stood for a polycrystal. Each was taken in its easiest direction, though a real polycrystal needs the harder ones too. The perfect crystal's energy, from which a segregation energy counts, is corrected to a cell of 256 sites, by r²SCAN's change there, in every method. Ti in Al still feels its images in these cells. "}], "members": [{"member": "H", "r²SCAN": -0.36, "PBEsol": -0.26, "RPBE": -0.27}, {"member": "B", "r²SCAN": -0.92, "PBEsol": -0.67, "RPBE": -0.63}, {"member": "N", "r²SCAN": -0.33, "PBEsol": -0.2, "RPBE": -0.19}, {"member": "O", "r²SCAN": -0.2, "PBEsol": -0.11, "RPBE": -0.11}, {"member": "F", "r²SCAN": -0.73, "PBEsol": -0.56, "RPBE": -0.58}, {"member": "Mg", "r²SCAN": -0.6, "PBEsol": -0.49, "RPBE": -0.49}, {"member": "Si", "r²SCAN": -0.29, "PBEsol": -0.2, "RPBE": -0.21}, {"member": "P", "r²SCAN": -0.57, "PBEsol": -0.41, "RPBE": -0.43}, {"member": "S", "r²SCAN": -1.08, "PBEsol": -0.7, "RPBE": -0.75}, {"member": "Ti", "r²SCAN": -0.12, "PBEsol": -0.06, "RPBE": -0.06}, {"member": "Ni", "r²SCAN": -0.92, "PBEsol": -0.95, "RPBE": -0.79}, {"member": "Cu", "r²SCAN": -0.44, "PBEsol": -0.49, "RPBE": -0.34}, {"member": "Zn", "r²SCAN": -0.19, "PBEsol": -0.15, "RPBE": -0.13}, {"member": "Ga", "r²SCAN": -0.25, "PBEsol": -0.17, "RPBE": -0.17}, {"member": "Zr", "r²SCAN": -0.71, "PBEsol": -0.34, "RPBE": -0.34}], "agreement": {"margin": 0.05, "all methods": {"on_each_member's_sign": {"agree": 15, "disagree": 0}, "on_each_pair's_order": {"agree": 84, "disagree": 5, "too_close_to_tell": 16}}, "PBEsol against r²SCAN": {"on_each_member's_sign": {"agree": 15, "disagree": 0}, "on_each_pair's_order": {"agree": 85, "disagree": 5, "too_close_to_tell": 15}, "mean_difference": 0.13, "mean_absolute_difference_as_percent_of_the_mean_size": 27.4, "mean_absolute_difference_in_changes_between_members_as_percent_of_their_mean_size": 38.9}, "RPBE against r²SCAN": {"on_each_member's_sign": {"agree": 15, "disagree": 0}, "on_each_pair's_order": {"agree": 89, "disagree": 2, "too_close_to_tell": 14}, "mean_difference": 0.148, "mean_absolute_difference_as_percent_of_the_mean_size": 28.8, "mean_absolute_difference_in_changes_between_members_as_percent_of_their_mean_size": 29.0}}}, {"quantity": "activation energy in the easiest direction less the perfect crystal's, in eV", "methods_and_checks": ["r²SCAN forms and saddles in the DFT code, from a learned potential's search, with the other methods as single points on those structures, scaled to their own lattices. They're at 0 K, with one defect in a small periodic cell. Each activation energy counts from the lowest state in its own cell, so a boundary that binds the mover can have a higher one than the crystal and still carry more. H, B, C, N and O were made to travel only as interstitials. This sort missed its lab check, of activation energies in metals. Differences between guests in one metal were off by 0.41 eV, or 148% of their measured size. Differences between metals' self-diffusion were off by 0.50 eV, or 54% of their measured size. Most guests' measurements are of the triple product, which includes segregation, and were compared with the route's top over the guest in the perfect crystal. The median of three of our higher-energy boundaries stood for a polycrystal. Each was taken in its easiest direction, though a real polycrystal needs the harder ones too."], "members": [{"member": "H", "r²SCAN": 0.07, "PBEsol": -0.01, "RPBE": 0.04}, {"member": "B", "r²SCAN": -0.31, "PBEsol": -0.29, "RPBE": -0.28}, {"member": "N", "r²SCAN": -0.3, "PBEsol": -0.23, "RPBE": -0.19}, {"member": "O", "r²SCAN": -0.52, "PBEsol": -0.41, "RPBE": -0.43}, {"member": "F", "r²SCAN": -0.38, "PBEsol": -0.24, "RPBE": -0.31}, {"member": "Mg", "r²SCAN": -0.02, "PBEsol": -0.08, "RPBE": 0.04}, {"member": "Al's own atoms", "r²SCAN": -0.83, "PBEsol": -0.84, "RPBE": -0.72}, {"member": "Si", "r²SCAN": -0.75, "PBEsol": -0.84, "RPBE": -0.7}, {"member": "P", "r²SCAN": -0.72, "PBEsol": -0.81, "RPBE": -0.68}, {"member": "S", "r²SCAN": -0.11, "PBEsol": -0.32, "RPBE": -0.09}, {"member": "Ti", "r²SCAN": -0.79, "PBEsol": -0.91, "RPBE": -0.76}, {"member": "Ni", "r²SCAN": -0.74, "PBEsol": -0.71, "RPBE": -0.63}, {"member": "Cu", "r²SCAN": -0.66, "PBEsol": -0.69, "RPBE": -0.6}, {"member": "Zn", "r²SCAN": -0.74, "PBEsol": -0.79, "RPBE": -0.67}, {"member": "Ga", "r²SCAN": -0.68, "PBEsol": -0.77, "RPBE": -0.61}, {"member": "Zr", "r²SCAN": -0.06, "PBEsol": -0.44, "RPBE": -0.33}], "agreement": {"margin": 0.05, "all methods": {"on_each_member's_sign": {"agree": 14, "disagree": 0, "too_close_to_tell": 2}, "on_each_pair's_order": {"agree": 89, "disagree": 6, "too_close_to_tell": 25}}, "PBEsol against r²SCAN": {"on_each_member's_sign": {"agree": 14, "disagree": 0, "too_close_to_tell": 2}, "on_each_pair's_order": {"agree": 90, "disagree": 6, "too_close_to_tell": 24}, "mean_difference": -0.0525, "mean_absolute_difference_as_percent_of_the_mean_size": 20.6, "mean_absolute_difference_in_changes_between_members_as_percent_of_their_mean_size": 38.3}, "RPBE against r²SCAN": {"on_each_member's_sign": {"agree": 14, "disagree": 0, "too_close_to_tell": 2}, "on_each_pair's_order": {"agree": 95, "disagree": 1, "too_close_to_tell": 24}, "mean_difference": 0.0387, "mean_absolute_difference_as_percent_of_the_mean_size": 15.9, "mean_absolute_difference_in_changes_between_members_as_percent_of_their_mean_size": 22.2}}}, {"quantity": "activation energy of that mover's dilute flux in the easiest direction less the perfect crystal's, in eV (with the segregation energy counted)", "methods_and_checks": [{"for": ["H", "B", "N", "O", "F", "Mg", "Si", "P", "S", "Ni", "Cu", "Zn", "Ga"], "about": "r²SCAN forms and saddles in the DFT code, from a learned potential's search, with the other methods as single points on those structures, scaled to their own lattices. They're at 0 K, with one defect in a small periodic cell. Each activation energy counts from the lowest state in its own cell, so a boundary that binds the mover can have a higher one than the crystal and still carry more. H, B, C, N and O were made to travel only as interstitials. This sort missed its lab check, of activation energies in metals. Differences between guests in one metal were off by 0.41 eV, or 148% of their measured size. Differences between metals' self-diffusion were off by 0.50 eV, or 54% of their measured size. Most guests' measurements are of the triple product, which includes segregation, and were compared with the route's top over the guest in the perfect crystal. The median of three of our higher-energy boundaries stood for a polycrystal. Each was taken in its easiest direction, though a real polycrystal needs the harder ones too."}, {"for": ["Ti", "Zr"], "about": "r²SCAN forms and saddles in the DFT code, from a learned potential's search, with the other methods as single points on those structures, scaled to their own lattices. They're at 0 K, with one defect in a small periodic cell. Each activation energy counts from the lowest state in its own cell, so a boundary that binds the mover can have a higher one than the crystal and still carry more. H, B, C, N and O were made to travel only as interstitials. This sort missed its lab check, of activation energies in metals. Differences between guests in one metal were off by 0.41 eV, or 148% of their measured size. Differences between metals' self-diffusion were off by 0.50 eV, or 54% of their measured size. Most guests' measurements are of the triple product, which includes segregation, and were compared with the route's top over the guest in the perfect crystal. The median of three of our higher-energy boundaries stood for a polycrystal. Each was taken in its easiest direction, though a real polycrystal needs the harder ones too. The perfect crystal's energy, from which a segregation energy counts, is corrected to a cell of 256 sites, by r²SCAN's change there, in every method. Ti in Al still feels its images in these cells. "}], "members": [{"member": "H", "r²SCAN": -0.3, "PBEsol": -0.27, "RPBE": -0.23}, {"member": "B", "r²SCAN": -1.24, "PBEsol": -0.96, "RPBE": -0.9}, {"member": "N", "r²SCAN": -0.63, "PBEsol": -0.43, "RPBE": -0.39}, {"member": "O", "r²SCAN": -0.71, "PBEsol": -0.52, "RPBE": -0.54}, {"member": "F", "r²SCAN": -1.11, "PBEsol": -0.8, "RPBE": -0.88}, {"member": "Mg", "r²SCAN": -0.62, "PBEsol": -0.56, "RPBE": -0.45}, {"member": "Si", "r²SCAN": -1.03, "PBEsol": -1.04, "RPBE": -0.9}, {"member": "P", "r²SCAN": -1.29, "PBEsol": -1.22, "RPBE": -1.11}, {"member": "S", "r²SCAN": -1.18, "PBEsol": -1.02, "RPBE": -0.84}, {"member": "Ti", "r²SCAN": -0.91, "PBEsol": -0.97, "RPBE": -0.82}, {"member": "Ni", "r²SCAN": -1.66, "PBEsol": -1.66, "RPBE": -1.43}, {"member": "Cu", "r²SCAN": -1.1, "PBEsol": -1.18, "RPBE": -0.94}, {"member": "Zn", "r²SCAN": -0.93, "PBEsol": -0.94, "RPBE": -0.8}, {"member": "Ga", "r²SCAN": -0.93, "PBEsol": -0.94, "RPBE": -0.78}, {"member": "Zr", "r²SCAN": -0.77, "PBEsol": -0.78, "RPBE": -0.67}], "agreement": {"margin": 0.05, "all methods": {"on_each_member's_sign": {"agree": 15, "disagree": 0}, "on_each_pair's_order": {"agree": 79, "disagree": 9, "too_close_to_tell": 17}}, "PBEsol against r²SCAN": {"on_each_member's_sign": {"agree": 15, "disagree": 0}, "on_each_pair's_order": {"agree": 83, "disagree": 8, "too_close_to_tell": 14}, "mean_difference": 0.0747, "mean_absolute_difference_as_percent_of_the_mean_size": 10.3, "mean_absolute_difference_in_changes_between_members_as_percent_of_their_mean_size": 36.8}, "RPBE against r²SCAN": {"on_each_member's_sign": {"agree": 15, "disagree": 0}, "on_each_pair's_order": {"agree": 89, "disagree": 2, "too_close_to_tell": 14}, "mean_difference": 0.182, "mean_absolute_difference_as_percent_of_the_mean_size": 18.9, "mean_absolute_difference_in_changes_between_members_as_percent_of_their_mean_size": 24.3}}}]}